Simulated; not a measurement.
{"series": "Au clusters on bare TaC(100)", "what_changes": "the number of atoms", "about": "These values are gathered from the members' own records, and the series may have further members that aren't given here. A pair of members is compared in the methods that have both. The methods disagree on it if two put it in opposite orders, each by more than any stated margin, and it's otherwise too close to tell if one is within that margin. Signs are counted likewise. A percentage is null where the mean size is within the margin. Agreement between methods doesn't show that they're right.", "quantities": [{"quantity": "heaped less flat, for the whole cluster (positive if flat is lower), in eV", "methods_and_checks": ["Slab DFT in our DFT code, on the lowest flat and heaped clusters that a search with learned potentials and DFT found. Each semilocal method relaxed those, and any hybrid's or VASP's values are single points. A positive binding is a gain. One that breaks or much stretches a bond of the slab counts as reacted, and is used only where no other was found, or where most clusters react. A cluster is heaped if an atom sits on top of others, or stands over 1.2 Å above one and clearly further from the slab, so an upright one counts. Any other is called flat, and can be tilted, puckered or even three-dimensional. Either may be a saddle. This method missed our own marks against measurements. In r²SCAN+rVV10, dimers' binding on metals had a median error of 47% (0.09 eV; always guessing the measured median gives 34%), too strong in 6 of 14, with the right sign in 10 of 11 changes over 0.1 eV. Lone atoms' binding, nearly all on metals, had a median error of 26% (0.53 eV; always guessing the measured median gives 15%), too strong in 21 of 26, with the right sign in 48 of 62 changes over 0.1 eV. Whether the flat cluster of six is the lower gave the observed wetting in 50 of 59 pairs, and wrongly said 'wets' in 9 and 'does not wet' in 0, while guessing that metals alone are wetted gets 50. No nitride, silica or passivated face was among these. The search can miss a form's lowest cluster, and the slab, its mesh or a sheet's cell can be too small. A search of twice the effort from another seed, on 25 random pairs whose surface mostly stays intact, ended over 0.1 eV lower for 8 of 129 structures and as much higher for 1 (by at most 1.2 eV, or 11% of that one's binding against free atoms). It found 6 forms that the first hadn't, and missed 3. With a denser mesh (and a metal one layer thicker) or a wider sheet, the binding per atom of 12 clusters of four against free atoms moved by at most 0.09 eV (2%). Heaped less flat moved by at most 0.11 eV (10% of its mean size), but for one case whose new search missed the lowest heap, by 2.0 eV."], "members": [{"member": "2 atoms", "r²SCAN+rVV10": 0.66, "RPBE": 0.32, "PBEsol": 0.43}, {"member": "3 atoms", "r²SCAN+rVV10": 0.42, "RPBE": 0.23, "PBEsol": 0.3}, {"member": "4 atoms", "note": "Its own record lists doubts.", "r²SCAN+rVV10": 0.55, "RPBE": 0.68, "PBEsol": 0.2}, {"member": "5 atoms", "note": "Its own record lists doubts.", "r²SCAN+rVV10": 0.06, "RPBE": 0.6, "PBEsol": -0.45}, {"member": "6 atoms", "note": "Its own record lists doubts.", "r²SCAN+rVV10": 0.18, "RPBE": 0.31, "PBEsol": -0.09}], "agreement": {"margin": 0.05, "all methods": {"on_each_member's_sign": {"agree": 3, "disagree": 2}, "on_each_pair's_order": {"agree": 3, "disagree": 6, "too_close_to_tell": 1}}, "RPBE against r²SCAN+rVV10": {"on_each_member's_sign": {"agree": 5, "disagree": 0}, "on_each_pair's_order": {"agree": 4, "disagree": 5, "too_close_to_tell": 1}, "mean_difference": 0.054, "mean_absolute_difference_as_percent_of_the_mean_size": 71.1, "mean_absolute_difference_in_changes_between_members_as_percent_of_their_mean_size": 132.5}, "PBEsol against r²SCAN+rVV10": {"on_each_member's_sign": {"agree": 3, "disagree": 2}, "on_each_pair's_order": {"agree": 9, "disagree": 1}, "mean_difference": -0.296, "mean_absolute_difference_as_percent_of_the_mean_size": 79.1, "mean_absolute_difference_in_changes_between_members_as_percent_of_their_mean_size": 57.3}}}, {"quantity": "binding of the last atom, against a lone adatom, in eV", "methods_and_checks": ["Slab DFT in our DFT code, on the lowest flat and heaped clusters that a search with learned potentials and DFT found. Each semilocal method relaxed those, and any hybrid's or VASP's values are single points. A positive binding is a gain. One that breaks or much stretches a bond of the slab counts as reacted, and is used only where no other was found, or where most clusters react. A cluster is heaped if an atom sits on top of others, or stands over 1.2 Å above one and clearly further from the slab, so an upright one counts. Any other is called flat, and can be tilted, puckered or even three-dimensional. Either may be a saddle. This method missed our own marks against measurements. In r²SCAN+rVV10, dimers' binding on metals had a median error of 47% (0.09 eV; always guessing the measured median gives 34%), too strong in 6 of 14, with the right sign in 10 of 11 changes over 0.1 eV. Lone atoms' binding, nearly all on metals, had a median error of 26% (0.53 eV; always guessing the measured median gives 15%), too strong in 21 of 26, with the right sign in 48 of 62 changes over 0.1 eV. Whether the flat cluster of six is the lower gave the observed wetting in 50 of 59 pairs, and wrongly said 'wets' in 9 and 'does not wet' in 0, while guessing that metals alone are wetted gets 50. No nitride, silica or passivated face was among these. The search can miss a form's lowest cluster, and the slab, its mesh or a sheet's cell can be too small. A search of twice the effort from another seed, on 25 random pairs whose surface mostly stays intact, ended over 0.1 eV lower for 8 of 129 structures and as much higher for 1 (by at most 1.2 eV, or 11% of that one's binding against free atoms). It found 6 forms that the first hadn't, and missed 3. With a denser mesh (and a metal one layer thicker) or a wider sheet, the binding per atom of 12 clusters of four against free atoms moved by at most 0.09 eV (2%). Heaped less flat moved by at most 0.11 eV (10% of its mean size), but for one case whose new search missed the lowest heap, by 2.0 eV."], "members": [{"member": "2 atoms", "r²SCAN+rVV10": 0.21, "RPBE": 0.07, "PBEsol": 0.19}, {"member": "3 atoms", "r²SCAN+rVV10": 0.34, "RPBE": 0.03, "PBEsol": 0.52}, {"member": "4 atoms", "note": "Its own record lists doubts.", "r²SCAN+rVV10": 0.65, "RPBE": 0.52, "PBEsol": 0.55}, {"member": "5 atoms", "note": "Its own record lists doubts.", "r²SCAN+rVV10": 0.37, "RPBE": 0.29, "PBEsol": 0.69}, {"member": "6 atoms", "note": "Its own record lists doubts.", "r²SCAN+rVV10": 0.66, "RPBE": -0.15, "PBEsol": 0.58}], "agreement": {"margin": 0.05, "all methods": {"on_each_member's_sign": {"agree": 3, "disagree": 1, "too_close_to_tell": 1}, "on_each_pair's_order": {"agree": 2, "disagree": 4, "too_close_to_tell": 4}}, "RPBE against r²SCAN+rVV10": {"on_each_member's_sign": {"agree": 3, "disagree": 1, "too_close_to_tell": 1}, "on_each_pair's_order": {"agree": 4, "disagree": 3, "too_close_to_tell": 3}, "mean_difference": -0.294, "mean_absolute_difference_as_percent_of_the_mean_size": 65.9, "mean_absolute_difference_in_changes_between_members_as_percent_of_their_mean_size": 135.5}, "PBEsol against r²SCAN+rVV10": {"on_each_member's_sign": {"agree": 5, "disagree": 0}, "on_each_pair's_order": {"agree": 5, "disagree": 2, "too_close_to_tell": 3}, "mean_difference": 0.06, "mean_absolute_difference_as_percent_of_the_mean_size": 31.4, "mean_absolute_difference_in_changes_between_members_as_percent_of_their_mean_size": 90.9}}}, {"quantity": "energy per atom over the bulk metal, in eV", "methods_and_checks": ["Slab DFT in our DFT code, on the lowest flat and heaped clusters that a search with learned potentials and DFT found. Each semilocal method relaxed those, and any hybrid's or VASP's values are single points. A positive binding is a gain. One that breaks or much stretches a bond of the slab counts as reacted, and is used only where no other was found, or where most clusters react. A cluster is heaped if an atom sits on top of others, or stands over 1.2 Å above one and clearly further from the slab, so an upright one counts. Any other is called flat, and can be tilted, puckered or even three-dimensional. Either may be a saddle. This method missed our own marks against measurements. In r²SCAN+rVV10, dimers' binding on metals had a median error of 47% (0.09 eV; always guessing the measured median gives 34%), too strong in 6 of 14, with the right sign in 10 of 11 changes over 0.1 eV. Lone atoms' binding, nearly all on metals, had a median error of 26% (0.53 eV; always guessing the measured median gives 15%), too strong in 21 of 26, with the right sign in 48 of 62 changes over 0.1 eV. Whether the flat cluster of six is the lower gave the observed wetting in 50 of 59 pairs, and wrongly said 'wets' in 9 and 'does not wet' in 0, while guessing that metals alone are wetted gets 50. No nitride, silica or passivated face was among these. The search can miss a form's lowest cluster, and the slab, its mesh or a sheet's cell can be too small. A search of twice the effort from another seed, on 25 random pairs whose surface mostly stays intact, ended over 0.1 eV lower for 8 of 129 structures and as much higher for 1 (by at most 1.2 eV, or 11% of that one's binding against free atoms). It found 6 forms that the first hadn't, and missed 3. With a denser mesh (and a metal one layer thicker) or a wider sheet, the binding per atom of 12 clusters of four against free atoms moved by at most 0.09 eV (2%). Heaped less flat moved by at most 0.11 eV (10% of its mean size), but for one case whose new search missed the lowest heap, by 2.0 eV."], "members": [{"member": "2 atoms", "r²SCAN+rVV10": 0.8, "RPBE": 0.35, "PBEsol": 0.81}, {"member": "3 atoms", "r²SCAN+rVV10": 0.72, "RPBE": 0.35, "PBEsol": 0.67}, {"member": "4 atoms", "note": "Its own record lists doubts.", "r²SCAN+rVV10": 0.61, "RPBE": 0.23, "PBEsol": 0.59}, {"member": "5 atoms", "note": "Its own record lists doubts.", "r²SCAN+rVV10": 0.59, "RPBE": 0.2, "PBEsol": 0.52}, {"member": "6 atoms", "note": "Its own record lists doubts.", "r²SCAN+rVV10": 0.53, "RPBE": 0.26, "PBEsol": 0.49}], "agreement": {"margin": 0.04, "all methods": {"on_each_member's_sign": {"agree": 5, "disagree": 0}, "on_each_pair's_order": {"agree": 6, "disagree": 1, "too_close_to_tell": 3}}, "RPBE against r²SCAN+rVV10": {"on_each_member's_sign": {"agree": 5, "disagree": 0}, "on_each_pair's_order": {"agree": 6, "disagree": 1, "too_close_to_tell": 3}, "mean_difference": -0.372, "mean_absolute_difference_as_percent_of_the_mean_size": 57.2, "mean_absolute_difference_in_changes_between_members_as_percent_of_their_mean_size": 56.7}, "PBEsol against r²SCAN+rVV10": {"on_each_member's_sign": {"agree": 5, "disagree": 0}, "on_each_pair's_order": {"agree": 8, "disagree": 0, "too_close_to_tell": 2}, "mean_difference": -0.034, "mean_absolute_difference_as_percent_of_the_mean_size": 5.8, "mean_absolute_difference_in_changes_between_members_as_percent_of_their_mean_size": 28.4}}}]}